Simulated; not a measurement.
{"formula": "GeTa3S6", "space_group": "P6_3/mcm", "property": "orbital make-up of the electronic states", "method": {"name": "r²SCAN, with Löwdin's projections of the states", "program": "our DFT code", "known_error": "In our tests on 61 crystals, our DFT code and VASP agreed within 0.05 eV on a centre and 1 point on a share nine times in ten, but another choice of orbitals often changes a share by 10 to 60% of itself, and typically moves a centre by 0.1 eV, or by 0.3 for an early metal's d and 0.7 for a metal's p."}, "notes": ["Our DFT code projects the states on free atoms' orbitals, made orthogonal by Löwdin's method, and our own script averages over energy, so counts and shares are approximate.", "A shell's centre is the mean energy of the middle 80% of its filled states, over all its element's atoms, and its marks are the means around their 10% and 90% points. Its count includes its share of the bonds, so a formally empty shell has one too.", "Energies are from the Fermi level, and states are counted down to −17 eV. A shell may have gaps between its marks, so its centre is a mean and needn't be a level. Weight in a distant band can pull a mark far out, and the centre too.", "Densities of states are of both spins, and are converged to about 5%, except beside narrow peaks and in dips. Those at the Fermi level are averaged over about 0.1 eV, so beside a steep edge they take in its tail.", "The rest of the states lies in shells that aren't named, such as most elements' outer s, or in no orbital, as between the atoms. Most metals' empty p shells aren't projected on, so their neighbours' counts and shares take in part of that weight.", "These states are calculated without spin–orbit coupling, which would split Ta 5d."], "structure": {"cell": {"a": 5.776, "c": 13.642}, "sites": [["Ge", "2b", 0, 0, 0], ["Ta", "2a", 0, 0, 0.25], ["Ta", "4c", "1/3", "2/3", 0.25], ["S", "12k", 0.3345, 0, 0.1358]], "relaxed_in": "r²SCAN", "starting_structure": "a guess, made by putting other elements into another crystal's structure, and relaxing or resizing it with learned potentials"}, "values": {"filled_shells": {"Ge 4s": {"electrons_per_atom": 1.9, "centre_eV": -7.0, "lower_mark_eV": -11.4, "upper_mark_eV": -1.6}, "Ge 4p": {"electrons_per_atom": 1.8, "centre_eV": null, "lower_mark_eV": null, "upper_mark_eV": -1.6}, "Ta 5d": {"electrons_per_atom": 4.0, "centre_eV": null, "lower_mark_eV": null, "upper_mark_eV": -0.4}, "S 3p": {"electrons_per_atom": 4.4, "centre_eV": -3.95, "lower_mark_eV": -6.3, "upper_mark_eV": -2.0}}, "states_at_the_fermi_level_per_eV_per_atom": 0.25, "mean_states_per_eV_per_atom_in_ranges_from_the_fermi_level": {"−1.5 to 0 eV": 0.39, "−0.3 to 0 eV": 0.34, "0 to 0.3 eV": 0.19, "0 to 1.5 eV": 0.069}, "shares_at_the_fermi_level_percent": {"Ta 5d": 74, "S 3p": 16, "Ge 4p": 4, "the rest": 5}, "states_at_the_fermi_level_per_eV_per_atom_of_its_element": {"Ge 4s": 0.011, "Ge 4p": 0.091, "Ta 5d": 0.62, "S 3p": 0.068}}, "ground_state": {"method": "r²SCAN", "program": "our DFT code", "energy_above_hull_meV_per_atom": 0, "magnetic_order": "none"}, "notes_on_the_results": {"notes": ["Part of Ge 4p lies far down, among the s bands, which pull its lower mark down to −13.8 eV, and can pull its centre too, which comes out at −5.70 eV, so neither is given as a value.", "Part of Ta 5d lies far down, among the s bands, which pull its lower mark down to −9.8 eV, and can pull its centre too, which comes out at −3.24 eV, so neither is given as a value.", "Within 1.5 eV of the Fermi level the density of states, per eV and atom and averaged over about 0.1 eV, is highest (0.77) at −0.55 eV. It stays above half of that from −0.83 to −0.23 eV. Unaveraged, it is under 0.002, as in a gap or a very light band, from about +0.84 to +1.39 eV."]}, "run_times": {"this_property": ["Our DFT code, r²SCAN single point with density of states (20 atoms, 147 k-points, 845-point k-mesh for the density of states): 21 s on 16 vCPUs (AMD EPYC)."]}}